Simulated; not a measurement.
{"series": "Pt clusters on Cu(100)", "what_changes": "the number of atoms", "about": "These values are gathered from the members' own records, and the series may have further members that aren't given here. A pair of members is compared in the methods that have both. The methods disagree on it if two put it in opposite orders, each by more than any stated margin, and it's otherwise too close to tell if one is within that margin. Signs are counted likewise. A percentage is null where the mean size is within the margin. Agreement between methods doesn't show that they're right.", "quantities": [{"quantity": "heaped less flat, for the whole cluster (positive if flat is lower), in eV", "methods_and_checks": ["Slab DFT in our DFT code, on the lowest flat and heaped clusters that a search with learned potentials and DFT found. Each semilocal method relaxed those, and any hybrid's or VASP's values are single points. A positive binding is a gain. One that breaks or much stretches a bond of the slab counts as reacted, and is used only where no other was found, or where most clusters react. A cluster is heaped if an atom sits on top of others, or stands over 1.2 Å above one and clearly further from the slab, so an upright one counts. Any other is called flat, and can be tilted, puckered or even three-dimensional. Either may be a saddle. This method missed our own marks against measurements. In r²SCAN+rVV10, dimers' binding on metals had a median error of 47% (0.09 eV; always guessing the measured median gives 34%), too strong in 6 of 14, with the right sign in 10 of 11 changes over 0.1 eV. Lone atoms' binding, nearly all on metals, had a median error of 26% (0.53 eV; always guessing the measured median gives 15%), too strong in 21 of 26, with the right sign in 48 of 62 changes over 0.1 eV. Whether the flat cluster of six is the lower gave the observed wetting in 50 of 59 pairs, and wrongly said 'wets' in 9 and 'does not wet' in 0, while guessing that metals alone are wetted gets 50. No nitride, silica or passivated face was among these. The search can miss a form's lowest cluster, and the slab, its mesh or a sheet's cell can be too small. A search of twice the effort from another seed, on 25 random pairs whose surface mostly stays intact, ended over 0.1 eV lower for 8 of 129 structures and as much higher for 1 (by at most 1.2 eV, or 11% of that one's binding against free atoms). It found 6 forms that the first hadn't, and missed 3. With a denser mesh (and a metal one layer thicker) or a wider sheet, the binding per atom of 12 clusters of four against free atoms moved by at most 0.09 eV (2%). Heaped less flat moved by at most 0.11 eV (10% of its mean size), but for one case whose new search missed the lowest heap, by 2.0 eV."], "members": [{"member": "2 atoms", "note": "Its own record lists doubts.", "r²SCAN+rVV10": 2.92, "RPBE": 2.21, "PBEsol": 2.85}, {"member": "3 atoms", "note": "Its own record lists doubts.", "r²SCAN+rVV10": 2.27, "RPBE": 1.73, "PBEsol": 2.15}, {"member": "4 atoms", "note": "Its own record lists doubts.", "r²SCAN+rVV10": 1.61, "RPBE": 1.21, "PBEsol": 1.44}, {"member": "5 atoms", "note": "Its own record lists doubts.", "r²SCAN+rVV10": 1.59, "RPBE": 1.21, "PBEsol": 1.43}, {"member": "6 atoms", "note": "A reacted structure lies 0.6 eV lower in r²SCAN+rVV10. Its own record lists doubts.", "r²SCAN+rVV10": 1.2, "RPBE": 0.73, "PBEsol": 1.2}], "agreement": {"margin": 0.05, "all methods": {"on_each_member's_sign": {"agree": 5, "disagree": 0}, "on_each_pair's_order": {"agree": 9, "disagree": 0, "too_close_to_tell": 1}}, "RPBE against r²SCAN+rVV10": {"on_each_member's_sign": {"agree": 5, "disagree": 0}, "on_each_pair's_order": {"agree": 9, "disagree": 0, "too_close_to_tell": 1}, "mean_difference": -0.5, "mean_absolute_difference_as_percent_of_the_mean_size": 26.1, "mean_absolute_difference_in_changes_between_members_as_percent_of_their_mean_size": 19.4}, "PBEsol against r²SCAN+rVV10": {"on_each_member's_sign": {"agree": 5, "disagree": 0}, "on_each_pair's_order": {"agree": 9, "disagree": 0, "too_close_to_tell": 1}, "mean_difference": -0.104, "mean_absolute_difference_as_percent_of_the_mean_size": 5.4, "mean_absolute_difference_in_changes_between_members_as_percent_of_their_mean_size": 10.4}}}, {"quantity": "binding of the last atom, against a lone adatom, in eV", "methods_and_checks": ["Slab DFT in our DFT code, on the lowest flat and heaped clusters that a search with learned potentials and DFT found. Each semilocal method relaxed those, and any hybrid's or VASP's values are single points. A positive binding is a gain. One that breaks or much stretches a bond of the slab counts as reacted, and is used only where no other was found, or where most clusters react. A cluster is heaped if an atom sits on top of others, or stands over 1.2 Å above one and clearly further from the slab, so an upright one counts. Any other is called flat, and can be tilted, puckered or even three-dimensional. Either may be a saddle. This method missed our own marks against measurements. In r²SCAN+rVV10, dimers' binding on metals had a median error of 47% (0.09 eV; always guessing the measured median gives 34%), too strong in 6 of 14, with the right sign in 10 of 11 changes over 0.1 eV. Lone atoms' binding, nearly all on metals, had a median error of 26% (0.53 eV; always guessing the measured median gives 15%), too strong in 21 of 26, with the right sign in 48 of 62 changes over 0.1 eV. Whether the flat cluster of six is the lower gave the observed wetting in 50 of 59 pairs, and wrongly said 'wets' in 9 and 'does not wet' in 0, while guessing that metals alone are wetted gets 50. No nitride, silica or passivated face was among these. The search can miss a form's lowest cluster, and the slab, its mesh or a sheet's cell can be too small. A search of twice the effort from another seed, on 25 random pairs whose surface mostly stays intact, ended over 0.1 eV lower for 8 of 129 structures and as much higher for 1 (by at most 1.2 eV, or 11% of that one's binding against free atoms). It found 6 forms that the first hadn't, and missed 3. With a denser mesh (and a metal one layer thicker) or a wider sheet, the binding per atom of 12 clusters of four against free atoms moved by at most 0.09 eV (2%). Heaped less flat moved by at most 0.11 eV (10% of its mean size), but for one case whose new search missed the lowest heap, by 2.0 eV."], "members": [{"member": "2 atoms", "note": "Its own record lists doubts.", "r²SCAN+rVV10": 0.23, "RPBE": 0.13, "PBEsol": 0.3}, {"member": "3 atoms", "note": "Its own record lists doubts.", "r²SCAN+rVV10": 0.73, "RPBE": 0.56, "PBEsol": 0.76}, {"member": "4 atoms", "note": "Its own record lists doubts.", "r²SCAN+rVV10": 0.17, "RPBE": 0.05, "PBEsol": 0.22}, {"member": "5 atoms", "note": "Its own record lists doubts.", "r²SCAN+rVV10": 0.72, "RPBE": 0.56, "PBEsol": 0.74}, {"member": "6 atoms", "note": "A reacted structure lies 0.6 eV lower in r²SCAN+rVV10. Its own record lists doubts.", "r²SCAN+rVV10": 0.34, "RPBE": 0.07, "PBEsol": 0.51}], "agreement": {"margin": 0.05, "all methods": {"on_each_member's_sign": {"agree": 4, "disagree": 0, "too_close_to_tell": 1}, "on_each_pair's_order": {"agree": 7, "disagree": 1, "too_close_to_tell": 2}}, "RPBE against r²SCAN+rVV10": {"on_each_member's_sign": {"agree": 4, "disagree": 0, "too_close_to_tell": 1}, "on_each_pair's_order": {"agree": 7, "disagree": 1, "too_close_to_tell": 2}, "mean_difference": -0.164, "mean_absolute_difference_as_percent_of_the_mean_size": 37.4, "mean_absolute_difference_in_changes_between_members_as_percent_of_their_mean_size": 24.2}, "PBEsol against r²SCAN+rVV10": {"on_each_member's_sign": {"agree": 5, "disagree": 0}, "on_each_pair's_order": {"agree": 9, "disagree": 0, "too_close_to_tell": 1}, "mean_difference": 0.068, "mean_absolute_difference_as_percent_of_the_mean_size": 15.5, "mean_absolute_difference_in_changes_between_members_as_percent_of_their_mean_size": 21.1}}}, {"quantity": "energy per atom over the bulk metal, in eV", "methods_and_checks": ["Slab DFT in our DFT code, on the lowest flat and heaped clusters that a search with learned potentials and DFT found. Each semilocal method relaxed those, and any hybrid's or VASP's values are single points. A positive binding is a gain. One that breaks or much stretches a bond of the slab counts as reacted, and is used only where no other was found, or where most clusters react. A cluster is heaped if an atom sits on top of others, or stands over 1.2 Å above one and clearly further from the slab, so an upright one counts. Any other is called flat, and can be tilted, puckered or even three-dimensional. Either may be a saddle. This method missed our own marks against measurements. In r²SCAN+rVV10, dimers' binding on metals had a median error of 47% (0.09 eV; always guessing the measured median gives 34%), too strong in 6 of 14, with the right sign in 10 of 11 changes over 0.1 eV. Lone atoms' binding, nearly all on metals, had a median error of 26% (0.53 eV; always guessing the measured median gives 15%), too strong in 21 of 26, with the right sign in 48 of 62 changes over 0.1 eV. Whether the flat cluster of six is the lower gave the observed wetting in 50 of 59 pairs, and wrongly said 'wets' in 9 and 'does not wet' in 0, while guessing that metals alone are wetted gets 50. No nitride, silica or passivated face was among these. The search can miss a form's lowest cluster, and the slab, its mesh or a sheet's cell can be too small. A search of twice the effort from another seed, on 25 random pairs whose surface mostly stays intact, ended over 0.1 eV lower for 8 of 129 structures and as much higher for 1 (by at most 1.2 eV, or 11% of that one's binding against free atoms). It found 6 forms that the first hadn't, and missed 3. With a denser mesh (and a metal one layer thicker) or a wider sheet, the binding per atom of 12 clusters of four against free atoms moved by at most 0.09 eV (2%). Heaped less flat moved by at most 0.11 eV (10% of its mean size), but for one case whose new search missed the lowest heap, by 2.0 eV."], "members": [{"member": "2 atoms", "note": "Its own record lists doubts.", "r²SCAN+rVV10": 0.59, "RPBE": 0.38, "PBEsol": 0.68}, {"member": "3 atoms", "note": "Its own record lists doubts.", "r²SCAN+rVV10": 0.38, "RPBE": 0.21, "PBEsol": 0.47}, {"member": "4 atoms", "note": "Its own record lists doubts.", "r²SCAN+rVV10": 0.42, "RPBE": 0.26, "PBEsol": 0.5}, {"member": "5 atoms", "note": "Its own record lists doubts.", "r²SCAN+rVV10": 0.33, "RPBE": 0.18, "PBEsol": 0.42}, {"member": "6 atoms", "note": "A reacted structure lies 0.6 eV lower in r²SCAN+rVV10. Its own record lists doubts.", "r²SCAN+rVV10": 0.34, "RPBE": 0.21, "PBEsol": 0.4}], "agreement": {"margin": 0.04, "all methods": {"on_each_member's_sign": {"agree": 5, "disagree": 0}, "on_each_pair's_order": {"agree": 6, "disagree": 0, "too_close_to_tell": 4}}, "RPBE against r²SCAN+rVV10": {"on_each_member's_sign": {"agree": 5, "disagree": 0}, "on_each_pair's_order": {"agree": 6, "disagree": 0, "too_close_to_tell": 4}, "mean_difference": -0.164, "mean_absolute_difference_as_percent_of_the_mean_size": 39.8, "mean_absolute_difference_in_changes_between_members_as_percent_of_their_mean_size": 30.0}, "PBEsol against r²SCAN+rVV10": {"on_each_member's_sign": {"agree": 5, "disagree": 0}, "on_each_pair's_order": {"agree": 7, "disagree": 0, "too_close_to_tell": 3}, "mean_difference": 0.082, "mean_absolute_difference_as_percent_of_the_mean_size": 19.9, "mean_absolute_difference_in_changes_between_members_as_percent_of_their_mean_size": 11.7}}}]}